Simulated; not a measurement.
{"reaction": "Ti(N(CH3)2)4 + HCOOH → Ti(N(CH3)2)3(HCOO) + HN(CH3)2", "what": "Protolysis in the gas: the HCOO of HCOOH takes the place of N(CH3)2 on Ti, and that leaves with its H.", "abbreviations": {"HCOO": "formate"}, "about": "One reaction of two uncharged molecules in the gas. The first is a precursor for atomic layer or chemical vapour deposition, a fragment of one or the product of its earlier exchanges, and the other a co-reactant, etchant, by-product or radical that it may meet. Such reactions run where doses overlap, and are only analogues of those on a surface. The reaction was listed by rule, so the same pair may react faster in another way, and its molecules may never have been made. Each is taken as a monomer, though some, such as BH3 and many of Al's, dimerise. Formulas show which atoms are joined, and no multiple bonds.", "method": {"program": "PySCF 2.15.1, in Gaussian basis sets with density fitting. Elements beyond Kr have scalar-relativistic core potentials, and lighter ones no relativity.", "search": "The learned potential OrbMol-v2 searched each molecule's shapes, conformers and spins. It sought the path from random guesses with the bonds half made, and by drawing the free molecules together, and followed each saddle down on both sides. Isomers of one complex are taken to interconvert freely.", "structures": "The lowest few forms of each molecule and the lowest path's saddles were relaxed in ωB97X-D3(BJ), in def2-TZVP with def2-SVP on C and H. So were that path's intermediates, and the reactants' complex and the deepest one where the potential binds them by over 34 kJ/mol, in one whole spin. That functional also gave the harmonic vibrations (by finite differences), the dipoles, the Mayer bond orders and the Hirshfeld charges, whose free atoms are spherical, spin-restricted Hartree–Fock ones.", "energies": "Single points on those structures in def2-TZVPD, with no counterpoise correction. ωB97M-V is the main method, and each molecule has the spin that is lowest in it. Open shells are unrestricted, and so is a singlet saddle, pair's complex or molecule with a partly filled d shell, where ωB97X-D3(BJ) finds that lower. Those states were tested for stability only in that functional, from which the others start. The d⁰ molecules of Cr, Ru and Os were tested too, unless a doubt says otherwise, but are taken as open shells only where all four functionals prefer that by 8 kJ/mol or more, since exact exchange favours it. Other singlet molecules are restricted and untested. r²SCAN has no exact exchange, and usually puts barriers too low. Spin–orbit coupling is left out, but for the levels of free O, OH and halogen atoms, which are from separate first-order PBE0 runs in our DFT code.", "thermal_terms": "Ideal gases at 1 bar, of rigid rotors with unscaled harmonic vibrations, each in one conformer. The entropy of modes under about 100 cm⁻¹ is damped by Grimme's formula. All the methods share these terms.", "rates": "Transition-state theory from the free reactants over each saddle, with Eckart's tunnelling. That is in series with their meeting, as hard spheres 5 Å across, and with the products' parting, by detailed balance with such a meeting (or for a single product, with its falling apart at kT/h). They're forward rates, in the limit of high pressure, with any complex in a steady state. An error of 10 kJ/mol changes one eightfold at 300 °C. The shared entropies' error can be tenfold too, and isn't in the spread."}, "known_errors": ["Against measurements on small molecules, ωB97M-V missed three of our five marks. Its reaction enthalpies are off by 7 kJ/mol on average (8%) in 27 cases with no transition metal, which passed, and by 20 (24%) in 14 with one, which missed. Its 16 rates of abstraction are off threefold on average, which passed. Its 12 other rates are off twentyfold, and their changes between like cases by 106%, which missed. The worst are its only two of transition metals: Ti(NMe2)4 with NH3 is ten million times too slow, for no known reason, and Fe(CO)4 with H2, which changes spin, 20,000 times too fast. Its 20 activation energies are off by 7 kJ/mol (42%), which missed. In that order CCSD(T), which lacks that Ti case, is off by 6%, 16%, elevenfold, eightfold and 21%. Four more cases have no calculated rate. Nearly all the rates are of silanes and germanes, and none is of Mo, W, Ru, Rh or Ir, nor of an exchange between centres, a silylation, an addition to an oxo or a transfer of O.", "In 47 random cases with a rate, most of them small, a separate search from other random starts gave one over ten times higher in 1 (2%), by 300,000 times, and over ten times lower in 2.", "DFT refines only the potential's lowest saddle for a stage, unless that fails. "], "molecules": {"Ti(N(CH3)2)4": {"spin": "singlet", "reacting_bonds": ["Ti–N 1.90 Å, order 0.96"], "dipole_D": 0.0, "symmetry_number": 2}, "HCOOH": {"spin": "singlet", "reacting_bonds": ["H–O 0.97 Å, order 0.95"], "dipole_D": 1.52, "symmetry_number": 1}, "Ti(N(CH3)2)3(HCOO)": {"spin": "singlet", "reacting_bonds": ["Ti–O 2.14 Å, order 0.50; summed over that group's 2 donor atoms, 0.92"], "dipole_D": 1.25, "symmetry_number": 1}, "HN(CH3)2": {"spin": "singlet", "reacting_bonds": ["H–N 1.01 Å, order 0.98"], "dipole_D": 1.07, "symmetry_number": 1}}, "reaction_enthalpy_at_298_K_kJ_mol": {"ωB97M-V": -82.5, "PW6B95-D3(BJ)": -82.8, "PBE0-D3(BJ)": -75.3, "r²SCAN-D4": -85.9, "range": "10.6 kJ/mol, 13% of their mean size", "signs": "agree"}, "of_which_zero_point_kJ_mol": 5.3, "reaction_entropy_at_298_K_J_mol_K": -0.6, "ωB97M-V_reaction_free_energy_at_1_bar_kJ_mol": {"100 °C": -82.7, "200 °C": -83.2, "300 °C": -83.7, "400 °C": -84.3}, "paths": [{"whole_spin": "singlet", "tries": 100, "path": "The lowest found. A lower one may exist.", "stages": [{"no_barrier": "On the potential the free reactants can fall together into the products' complex with no barrier. ωB97X-D3(BJ) single points at 25 places on that approach, from +8 to -124 kJ/mol over those molecules in their lowest spins, show none over 4 kJ/mol, though one between two of them wouldn't show, and that functional and basis tend to bind more than ωB97M-V does."}], "lowest_complexes_found": [{"what": "the products' complex", "enthalpy_over_the_free_reactants_at_298_K_kJ_mol": {"ωB97M-V": -136.2, "PW6B95-D3(BJ)": -134.4, "PBE0-D3(BJ)": -120.5, "r²SCAN-D4": -134.9, "range": "15.7 kJ/mol, 12% of their mean size", "signs": "agree"}, "entropy_at_298_K_J_mol_K": -196.4, "parting": ["Ti–N 2.40 Å, order 0.28", "H–O 2.70 Å, order 0.00"], "forming": ["Ti–O 2.21 Å, order 0.48; summed over that group's 2 donor atoms, 0.96", "H–N 1.01 Å, order 0.94"], "charge_on_the_first_reactants_atoms_e": 0.14}, {"what": "the reactants' complex", "enthalpy_over_the_free_reactants_at_298_K_kJ_mol": {"ωB97M-V": -47.7, "PW6B95-D3(BJ)": -46.9, "PBE0-D3(BJ)": -50.2, "r²SCAN-D4": -53.5, "range": "6.6 kJ/mol, 13% of their mean size", "signs": "agree"}, "entropy_at_298_K_J_mol_K": -173.3, "parting": ["Ti–N 2.00 Å, order 0.67", "H–O 1.04 Å, order 0.79"], "forming": ["Ti–O 3.72 Å, order 0.02; summed over that group's 2 donor atoms, 0.07", "H–N 1.61 Å, order 0.16"], "charge_on_the_first_reactants_atoms_e": 0.12}]}], "rates": {"no_saddle": "The methods enter only by the reaction's free energy, so their agreement says nothing of the rate's error.", "°C": [100, 200, 300, 400], "log10_rate_constant_cm3_per_molecule_and_s": {"hard spheres": [-9.4, -9.4, -9.4, -9.3]}, "ωB97M-V_log10_chance_per_collision": [0.0, 0.0, 0.0, 0.0], "ωB97M-V_limited_at_300_°C_by": "the reactants' meeting, so this is only a ceiling, and the need to line up can make the real rate far lower"}, "run_times": ["search over shapes, conformers and spins, with the learned potential OrbMol-v2, 2 runs (32 to 37 atoms): 112 to 189 s each on 16 vCPUs (AMD EPYC, Intel Xeon).", "ωB97X-D3(BJ) relaxations and vibrations, and single points in four functionals, in PySCF, 2 runs (32 to 37 atoms): 4,929 to 5,897 s each on 16 vCPUs (AMD EPYC, Intel Xeon).", "search over shapes, conformers and spins, with the learned potential OrbMol-v2, 2 runs (5 to 10 atoms): 21 to 25 s each on 4 vCPUs (AMD EPYC).", "ωB97X-D3(BJ) relaxations and vibrations, and single points in four functionals, in PySCF, 2 runs (5 to 10 atoms): 63 to 95 s each on 4 vCPUs (AMD EPYC).", "search for a reaction's path, with the learned potential OrbMol-v2 (42 atoms): 3,273 s on 16 vCPUs (AMD EPYC).", "ωB97X-D3(BJ) single points along a path, in PySCF (42 atoms): 1,354 s on 32 vCPUs (AMD EPYC).", "ωB97X-D3(BJ) relaxation of a complex, its vibrations, and single points in four functionals, in PySCF, 2 runs (42 atoms): 7,195 to 8,954 s each on 32 vCPUs (AMD EPYC)."]}